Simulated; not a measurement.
{"material": "P6₃/mmc AuSn(10-10) on P-3m1 MgBe₂N₂(10-11)", "family": "metals on semiconductors and insulators", "design": {"substrate": "MgBe2N2", "film": "AuSn", "fit": 1}, "method": "One abrupt interface between two stoichiometric slabs in vacuum, at 0 K, with the film strained to the substrate. Indices are on the axes of each space group's standard setting. Each crystal was relaxed beforehand in r²SCAN+rVV10 in VASP. The learned potential PET-MAD ranked its faces and endings, and with D3 chose the arrangement, and but for magnetic metals and some other magnets set the film's thinning and inner displacements and each slab's far face, which DFT holds as they are. r²SCAN+rVV10 in our DFT code (PAW, 480 eV, dipole correction) relaxed up to 6 Å on each side of the interface, and the same atoms of each slab alone, for up to three pairs of endings. The values are those of the pair with the highest work of separation less the cost of its two cuts, which is the potential's less what the bare slabs gain in DFT. Band edges are those of the unstrained bulk crystals in HSE06, plus any spin–orbit shift from r²SCAN in VASP, lined up by the atoms' potentials in each slab's middle, and followed to the interface along any field there.", "check_against_measurements": {"summary": "The barriers were compared with published measurements on 249 pairs, whatever face was measured and with a pair's two barriers related by its measured gap, and were 0.45 eV off for electrons and 0.53 for holes (root mean square), with the largest misses on wide gaps. Their differences between two substrates under one metal beat predicting none, though for electrons only narrowly without the gaps of over 5 eV, but those between two metals on one substrate didn't: they were 0.44 eV off against 0.38, though 70% of those measured at 0.2 eV or more had the right sign. The works were compared with those of 62 pairs, mostly from liquid drops on ceramics or glass and then raised by 28% (the median by which the solid metals' calculated surface energies exceed their liquids' measured surface tensions), and were 0.76 J/m² too high on average, most of all on nitrides, SiC and diamond, and their differences were worse than predicting none (1.04 against 0.54 J/m²). The dipole is unchecked. Where two metals' barriers were calculated to differ by 0.65 eV or more, the measured difference was typically a third of that, so a ranking of metals is the calculation's, and may not hold in real contacts. The 25 electron barriers that were calculated at 0.6 eV or less, with 1.5 eV or more for holes, were 0.5 eV too low on average. About a fifth of the library was added after this comparison: most of its magnets, ordered alloys and semimetals, every crystal of over 24 atoms, and those with Pr, Nd or a noble gas. Eleven electron barriers with those metals, seven of them Cr's, were then 0.77 eV off, or 0.43 without Cr on BN, which was 2.2 eV too low. Three more were stopped unfinished.", "properties": {"electron barrier": {"bar": "missed, with an error in a change of substrate of 0.63 eV, against a bar of 0.40 and 1.31 for predicting no change", "least_change_taken_as_resolved": "0.65 eV"}, "hole barrier": {"bar": "missed, with an error in a change of substrate of 0.80 eV, against a bar of 0.40 and 1.71 for predicting no change", "least_change_taken_as_resolved": "0.8 eV"}}, "failed": {"a barrier's change between two metals on one substrate": "an error of 0.44 eV, against a bar of 0.40 and 0.38 for predicting no change", "work of separation": "an error in a change of 1.04 J/m², against a bar of 0.45 and 0.54 for predicting no change"}}, "known_limit": "Against measurements of liquid metals on crystals with a gap, this method's works of separation did worse than predicting no change. They are those of ideal, clean faces, and can be many times the measured ones, above all on diamond, SiC and nitrides.", "warnings": ["Nothing tests how far the two crystals would react in time, or whether this interface could be grown. Other faces, endings or oxygen contents can give very different values."], "substrate": {"formula": "MgBe2N2", "space_group": "P-3m1", "lattice_lengths_A": [2.937, 2.937, 5.053], "face": "(10-11)", "cells_in_the_ending": 1, "outer_planes_before_relaxing": "Be, MgN₂ at 0.7 Å, Be at 1.3 Å, Be at 2.3 Å", "on_the_relaxed_bare_face": "each element's outermost atom lies at a depth of 0.0 Å for Be, 0.3 Å for N and 0.4 Å for Mg", "hse06_gap_eV": 5.43, "r2scan_rvv10_gap_without_spin_orbit_coupling_eV": 4.77, "spin_orbit_coupling_included": false, "bare_ionisation_energy_eV": 4.77, "bare_electron_affinity_eV": -0.65}, "film": {"formula": "AuSn", "space_group": "P6_3/mmc", "lattice_lengths_A": [4.334, 4.334, 5.586], "face": "(10-10)", "cells_in_the_ending": 1, "outer_planes_before_relaxing": "Sn, Au₂ at 1.3 Å, Sn at 2.5 Å", "on_the_relaxed_bare_face": "each element's outermost atom lies at a depth of 0.0 Å for Sn and 1.1 Å for Au", "note": "The lattice lengths are the unstrained crystal's, and the bare levels the strained film's.", "bare_work_function_eV": 4.34}, "fit": "2 cells of AuSn(10-10) on 3 of MgBe₂N₂(10-11), with [1-213] along [1-10-1], in 49.9 Å² and 137 atoms; the film is strained by +1.7% and +1.3% in the plane and −1.9% along its normal", "values": {"electron_barrier_eV": 3.74, "hole_barrier_eV": 1.69, "work_of_separation_J_per_m2": 0.53, "shortest_distance_across_A": 2.46, "interface_dipole_eV": 1.25}, "standard_errors": {}, "definitions": {"electron_barrier_eV": "The substrate's conduction edge less the Fermi level.", "hole_barrier_eV": "The Fermi level less the substrate's valence edge.", "work_of_separation_J_per_m2": "The energy to part the interface into two relaxed slabs, with the film still strained.", "shortest_distance_across_A": "The shortest distance between an atom of the substrate and one of the film.", "interface_dipole_eV": "How far joining raises the film's levels against the substrate's, from where a common vacuum level puts them."}, "search": ["the learned potential PET-MAD, with D3's dispersion, relaxed 32 placings, and has a work of separation of 0.69 J/m² for this one", "MgBe₂N₂ ends, before relaxing and in one cell of its face, in Be, MgN₂ at 0.7 Å, Be at 1.3 Å, Be at 2.3 Å", "AuSn ends, before relaxing and in one cell of its face, in Sn, Au₂ at 1.3 Å, Sn at 2.5 Å"], "other_endings": [], "bonding": "shortest distance across 2.46 Å (Sn–N, the film's atom first); contacts within 1.17 times their covalent radii and 0.7 Å of both atoms' shortest: Sn–Be 2.0 per nm² at 2.69 Å, Sn–Mg 4.0 per nm² at 3.02–3.09 Å", "structure": {"cell_A": [[-4.406, -5.657, 0.0], [4.406, -5.657, 0.0], [0.0, 0.0, 43.2]], "symbols": "Be N Mg N Be Be N Mg N Be Be N Mg N Be Be N Mg N Be Be N Mg N Be Be N Mg N Be Be N Mg N Be Be N Mg N Be Be N Mg N Be Be N Mg N Be Be N Mg N Be Be N Mg N Be Be N Mg N Be Be N Mg N Be Be N Mg N Be Be N Mg N Be Be N Mg N Be Be N Mg N Be Be N Mg N Be Be N Mg N Be Be N Mg N Be Sn Au Au Sn Sn Au Au Sn Sn Au Au Sn Sn Au Au Sn Sn Au Au Sn Sn Au Au Sn Sn Au Au Sn Sn Au Au Sn", "substrate_atoms": 105, "positions_from_the_learned_potential_A": [[-1.47, -3.62, 6.87], [-0.0, -2.84, 7.16], [2.94, -6.8, 7.24], [-1.47, -5.19, 7.47], [-0.0, -4.46, 8.02], [-0.0, -2.49, 8.91], [2.94, -7.35, 9.45], [0.0, -0.06, 9.59], [-0.0, -4.08, 9.73], [-1.47, -3.28, 10.26], [2.94, -7.01, 11.18], [0.0, -0.55, 11.72], [0.0, -4.57, 11.85], [-1.47, -2.95, 11.98], [0.0, -2.14, 12.52], [-0.0, -0.21, 13.45], [0.0, -5.06, 13.99], [-1.47, -3.43, 14.12], [-0.0, -1.8, 14.25], [2.94, -6.65, 14.79], [-0.0, -4.73, 15.72], [-1.47, -3.92, 16.26], [0.0, -2.29, 16.39], [2.94, -6.32, 16.52], [-1.47, -5.51, 17.06], [-1.46, -3.59, 17.99], [-0.0, -2.79, 18.5], [2.93, -6.8, 18.65], [-1.46, -5.18, 18.78], [0.01, -4.39, 19.34], [0.01, -2.44, 20.21], [2.95, -7.33, 20.76], [-1.51, -5.7, 21.06], [-0.0, -4.03, 21.06], [-1.47, -3.25, 21.44], [1.47, -3.62, 6.87], [-1.47, -8.49, 7.16], [-2.94, -6.8, 7.24], [1.47, -5.19, 7.47], [2.94, -4.46, 8.02], [-1.47, -8.15, 8.91], [-2.94, -7.35, 9.45], [-1.47, -5.72, 9.59], [2.94, -4.08, 9.73], [1.47, -3.28, 10.26], [-2.94, -7.01, 11.18], [-1.47, -6.2, 11.72], [2.94, -4.57, 11.85], [1.47, -2.95, 11.98], [-1.47, -7.79, 12.52], [-1.47, -5.87, 13.45], [2.94, -5.06, 13.99], [1.47, -3.43, 14.12], [-1.47, -7.46, 14.25], [-2.94, -6.65, 14.79], [2.94, -4.73, 15.72], [1.47, -3.92, 16.26], [-1.47, -7.94, 16.39], [-2.94, -6.32, 16.52], [1.47, -5.51, 17.06], [1.46, -3.59, 17.98], [-1.46, -8.43, 18.51], [-2.94, -6.8, 18.65], [1.47, -5.18, 18.78], [2.93, -4.39, 19.32], [-1.5, -8.09, 20.23], [-2.94, -7.34, 20.73], [1.51, -5.69, 21.14], [2.93, -4.04, 21.03], [1.46, -3.23, 21.46], [-0.0, -9.28, 6.87], [1.47, -8.49, 7.16], [-0.0, -6.8, 7.24], [-0.0, -10.85, 7.47], [-2.94, -4.46, 8.02], [1.47, -8.15, 8.91], [-0.0, -7.35, 9.45], [1.47, -5.72, 9.59], [-2.94, -4.08, 9.73], [-0.0, -8.93, 10.26], [-0.0, -7.01, 11.18], [1.47, -6.2, 11.72], [-2.94, -4.57, 11.85], [-0.0, -8.6, 11.98], [1.47, -7.79, 12.52], [1.47, -5.87, 13.45], [-2.94, -5.06, 13.99], [0.0, -9.09, 14.12], [1.47, -7.46, 14.25], [0.0, -6.65, 14.79], [-2.94, -4.73, 15.72], [0.0, -9.57, 16.26], [1.47, -7.94, 16.39], [-0.0, -6.32, 16.52], [0.0, -11.16, 17.06], [-0.0, -9.24, 17.99], [1.46, -8.43, 18.52], [0.0, -6.79, 18.66], [-0.0, -10.83, 18.78], [-2.93, -4.38, 19.31], [1.49, -8.08, 20.24], [-0.01, -7.34, 20.86], [0.01, -0.08, 20.99], [-2.94, -4.03, 21.02], [-0.0, -8.98, 21.36], [2.02, -4.39, 36.33], [-0.18, -8.62, 35.25], [4.22, -5.81, 35.24], [-2.39, -7.22, 34.21], [-0.2, -10.04, 32.76], [2.01, -2.97, 31.67], [2.01, -5.8, 31.67], [-0.2, -1.56, 30.48], [2.01, -4.39, 29.18], [-0.2, -8.64, 28.0], [4.22, -5.8, 28.03], [-2.41, -7.21, 26.84], [-0.19, -10.13, 25.51], [2.04, -3.0, 24.32], [1.95, -5.74, 24.27], [-0.22, -1.59, 23.59], [-2.38, -4.39, 36.33], [-0.18, -2.97, 35.25], [-0.18, -5.81, 35.24], [2.02, -7.22, 34.21], [-0.2, -4.39, 32.76], [2.01, -8.63, 31.67], [-2.4, -5.8, 31.67], [-0.2, -7.22, 30.48], [-2.4, -4.39, 29.18], [-0.2, -2.98, 28.03], [-0.21, -5.81, 28.01], [2.01, -7.21, 26.86], [-0.19, -4.35, 25.52], [1.99, -8.69, 24.36], [-2.33, -5.76, 24.19], [-0.16, -7.22, 23.4]], "relaxed_positions_A": [[-1.47, -3.62, 6.87], [-0.0, -2.84, 7.16], [2.94, -6.8, 7.24], [-1.47, -5.19, 7.47], [-0.0, -4.46, 8.02], [-0.0, -2.49, 8.91], [2.94, -7.35, 9.45], [0.0, -0.06, 9.59], [0.0, -4.08, 9.73], [-1.47, -3.28, 10.26], [2.94, -7.01, 11.18], [0.0, -0.55, 11.72], [0.0, -4.57, 11.85], [-1.47, -2.95, 11.98], [0.0, -2.14, 12.52], [0.0, -0.21, 13.45], [0.0, -5.06, 13.99], [-1.47, -3.43, 14.12], [0.0, -1.8, 14.25], [2.94, -6.65, 14.79], [0.0, -4.73, 15.72], [-1.47, -3.92, 16.26], [0.0, -2.29, 16.39], [2.94, -6.32, 16.52], [-1.47, -5.51, 17.06], [-1.46, -3.59, 17.99], [-0.0, -2.79, 18.52], [2.93, -6.8, 18.66], [-1.47, -5.18, 18.8], [0.0, -4.39, 19.35], [0.01, -2.43, 20.22], [2.95, -7.33, 20.79], [-1.53, -5.68, 21.07], [-0.0, -4.03, 21.08], [-1.46, -3.26, 21.44], [1.47, -3.62, 6.87], [-1.47, -8.49, 7.16], [-2.94, -6.8, 7.24], [1.47, -5.19, 7.47], [2.94, -4.46, 8.02], [-1.47, -8.15, 8.91], [-2.94, -7.35, 9.45], [-1.47, -5.72, 9.59], [2.94, -4.08, 9.73], [1.47, -3.28, 10.26], [-2.94, -7.01, 11.18], [-1.47, -6.2, 11.72], [2.94, -4.57, 11.85], [1.47, -2.95, 11.98], [-1.47, -7.79, 12.52], [-1.47, -5.87, 13.45], [2.94, -5.06, 13.99], [1.47, -3.43, 14.12], [-1.47, -7.46, 14.25], [-2.94, -6.65, 14.79], [2.94, -4.73, 15.72], [1.47, -3.92, 16.26], [-1.47, -7.94, 16.39], [-2.94, -6.32, 16.52], [1.47, -5.51, 17.06], [1.46, -3.59, 17.99], [-1.46, -8.43, 18.54], [-2.93, -6.8, 18.66], [1.47, -5.18, 18.8], [2.93, -4.38, 19.33], [-1.5, -8.09, 20.26], [-2.94, -7.33, 20.76], [1.51, -5.68, 21.13], [2.94, -4.04, 21.05], [1.46, -3.24, 21.46], [-0.0, -9.28, 6.87], [1.47, -8.49, 7.16], [-0.0, -6.8, 7.24], [-0.0, -10.85, 7.47], [-2.94, -4.46, 8.02], [1.47, -8.15, 8.91], [-0.0, -7.35, 9.45], [1.47, -5.72, 9.59], [-2.94, -4.08, 9.73], [-0.0, -8.93, 10.26], [0.0, -7.01, 11.18], [1.47, -6.2, 11.72], [-2.94, -4.57, 11.85], [0.0, -8.6, 11.98], [1.47, -7.79, 12.52], [1.47, -5.87, 13.45], [-2.94, -5.06, 13.99], [0.0, -9.09, 14.12], [1.47, -7.46, 14.25], [0.0, -6.65, 14.79], [-2.94, -4.73, 15.72], [0.0, -9.57, 16.26], [1.47, -7.94, 16.39], [0.0, -6.32, 16.52], [0.0, -11.16, 17.06], [-0.0, -9.24, 17.99], [1.46, -8.42, 18.54], [0.0, -6.78, 18.65], [-0.0, -10.83, 18.79], [-2.94, -4.38, 19.32], [1.49, -8.09, 20.27], [-0.01, -7.34, 20.94], [0.01, -0.07, 20.97], [-2.94, -4.03, 21.04], [0.0, -9.0, 21.39], [2.05, -4.39, 36.41], [-0.15, -8.63, 35.32], [4.26, -5.81, 35.32], [-2.35, -7.22, 34.29], [-0.16, -10.05, 32.84], [2.04, -2.98, 31.75], [2.04, -5.8, 31.75], [-0.17, -1.56, 30.56], [2.04, -4.39, 29.25], [-0.17, -8.63, 28.05], [4.25, -5.78, 28.13], [-2.41, -7.19, 26.89], [-0.2, -10.13, 25.58], [2.02, -2.99, 24.43], [1.95, -5.76, 24.39], [-0.24, -1.58, 23.56], [-2.35, -4.39, 36.41], [-0.15, -2.97, 35.32], [-0.15, -5.81, 35.32], [2.05, -7.22, 34.29], [-0.16, -4.39, 32.84], [2.04, -8.63, 31.75], [-2.37, -5.8, 31.75], [-0.17, -7.22, 30.56], [-2.37, -4.39, 29.25], [-0.16, -2.98, 28.11], [-0.17, -5.82, 28.09], [2.08, -7.19, 26.9], [-0.2, -4.34, 25.61], [1.97, -8.69, 24.46], [-2.34, -5.8, 24.36], [-0.16, -7.2, 23.39]], "largest_force_eV_per_A": 0.063}, "run_times": ["structure search with the learned potential PET-MAD and D3 (137 atoms): 300 s on 16 vCPUs (AMD EPYC).", "r²SCAN+rVV10 potentials and edges of a bulk crystal in our DFT code (5 atoms): 4 s on 16 vCPUs (AMD EPYC).", "HSE06 band edges of a bulk crystal in our DFT code (5 atoms): 5 s on 16 vCPUs (AMD EPYC).", "r²SCAN+rVV10 relaxation of a slab in our DFT code, 3 runs (32 to 137 atoms): 36 to 413 s each on 16 vCPUs (Intel Xeon).", "r²SCAN+rVV10 single point of a slab in our DFT code, 3 runs (32 to 137 atoms): 51 to 805 s each on 16 vCPUs (Intel Xeon)."]}